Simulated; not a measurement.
{"material": "I-42m Cu₂CdGeSe₄(001) on P4/nmm SnO(001)", "family": "junctions of semiconductors and insulators", "design": {"substrate": "SnO", "film": "Cu2CdGeSe4", "fit": 1}, "method": "One abrupt interface between two stoichiometric slabs in vacuum, at 0 K, with the film strained to the substrate. Indices are on the axes of each space group's standard setting. Each crystal was relaxed beforehand in r²SCAN+rVV10 in VASP. The learned potential PET-MAD ranked its faces and endings, and with D3 chose the arrangement, and but for magnetic metals and some other magnets set the film's thinning and inner displacements and each slab's far face, which DFT holds as they are. r²SCAN+rVV10 in our DFT code (PAW, 480 eV, dipole correction) relaxed up to 6 Å on each side of the interface, and the same atoms of each slab alone, for up to three pairs of endings. The values are those of the pair with the highest work of separation less the cost of its two cuts, which is the potential's less what the bare slabs gain in DFT. Band edges are those of the unstrained bulk crystals in HSE06, plus any spin–orbit shift from r²SCAN in VASP, lined up by the atoms' potentials in each slab's middle, and followed to the interface along any field there.", "check_against_measurements": {"summary": "The valence offsets were compared with published measurements on 103 pairs, whatever face was measured, and the conduction offsets on 40, many of them derived from measured gaps. They were 0.91 and 0.93 eV off (root mean square). Half of the valence offsets were within 0.38 eV, but 19 missed by over 1 eV, and the worst by 3.9 eV. Sorted afterwards, those with a face that is said to be made neutral by a partly filled plane, or with a warning of a field, did no better than predicting no change, and those with a gap of over 6 eV were about 1.2 eV off. The work and the dipole are unchecked. About a fifth of the library was added after this comparison: most of its magnets, ordered alloys and semimetals, every crystal of over 24 atoms, and those with Pr, Nd or a noble gas.", "properties": {"valence offset": {"bar": "missed, with a mean error in a change of 0.92 eV, against a bar of 0.35 and 1.76 for predicting no change", "least_change_taken_as_resolved": "0.95 eV"}, "conduction offset": {"bar": "missed, with a mean error in a change of 0.70 eV, against a bar of 0.35 and 1.42 for predicting no change", "least_change_taken_as_resolved": "0.95 eV"}}}, "warnings": ["Nothing tests how far the two crystals would react in time, or whether this interface could be grown. Other faces, endings or oxygen contents can give very different values."], "caution": "Some of these results are doubtful; see the notes after them.", "substrate": {"formula": "SnO", "space_group": "P4/nmm", "lattice_lengths_A": [3.797, 3.797, 4.771], "face": "(001)", "cells_in_the_ending": 1, "outer_planes_before_relaxing": "Sn, O₂ at 1.2 Å, Sn at 2.3 Å", "on_the_relaxed_bare_face": "each element's outermost atom lies at a depth of 0.0 Å for Sn and 1.2 Å for O", "hse06_gap_eV": 0.24, "r2scan_rvv10_gap_without_spin_orbit_coupling_eV": -0.01, "spin_orbit_coupling_included": true, "bare_ionisation_energy_eV": 4.37, "bare_electron_affinity_eV": 4.12}, "film": {"formula": "Cu2CdGeSe4", "space_group": "I-42m", "lattice_lengths_A": [5.754, 5.754, 11.037], "face": "(001)", "cells_in_the_ending": 1, "outer_planes_before_relaxing": "Cu, Se₂ at 1.3 Å, CdGe at 2.8 Å (the cut goes through a plane of Cu₂, and leaves it partly filled, with Cu)", "on_the_relaxed_bare_face": "each element's outermost atom lies at a depth of 0.0 Å for Cu, 0.0 Å for Se, 1.4 Å for Cd and 1.5 Å for Ge", "note": "The lattice lengths are the unstrained crystal's, and the bare levels the strained film's.", "hse06_gap_eV": 0.83, "r2scan_rvv10_gap_without_spin_orbit_coupling_eV": 0.17, "spin_orbit_coupling_included": true, "bare_ionisation_energy_eV": 5.38, "bare_electron_affinity_eV": 4.55}, "fit": "2 cells of Cu₂CdGeSe₄(001) on 5 of SnO(001), with [110] along [120], in 72.1 Å² and 164 atoms; the film is strained by +4.3% and +4.3% in the plane and −6.4% along its normal", "values": {"valence_offset_eV": -0.23, "conduction_offset_eV": 0.35, "work_of_separation_J_per_m2": 0.32, "shortest_distance_across_A": 2.61, "interface_dipole_eV": 0.78, "alignment": "straddling (type I), with the lower conduction edge in SnO and the higher valence edge in SnO"}, "standard_errors": {"valence_offset_eV": 0.2, "conduction_offset_eV": 0.2, "interface_dipole_eV": 0.2}, "definitions": {"valence_offset_eV": "The film's valence edge less the substrate's.", "conduction_offset_eV": "The film's conduction edge less the substrate's.", "work_of_separation_J_per_m2": "The energy to part the interface into two relaxed slabs, with the film still strained.", "shortest_distance_across_A": "The shortest distance between an atom of the substrate and one of the film.", "interface_dipole_eV": "How far joining raises the film's levels against the substrate's, from where a common vacuum level puts them.", "standard_errors": "Rough allowances for tied endings, a field in a slab, charge in r²SCAN's bands or a semimetal's gap on the k-mesh. They aren't statistical, and leave out the method's own error."}, "search": ["the learned potential PET-MAD, with D3's dispersion, relaxed 32 placings, and has a work of separation of 0.35 J/m² for this one", "SnO ends, before relaxing and in one cell of its face, in Sn, O₂ at 1.2 Å, Sn at 2.3 Å", "Cu₂CdGeSe₄ ends, before relaxing and in one cell of its face, in Cu, Se₂ at 1.3 Å, CdGe at 2.8 Å (the cut goes through a plane of Cu₂, and leaves it partly filled, with Cu)"], "other_endings": [], "bonding": "shortest distance across 2.61 Å (Cu–Sn, the film's atom first); contacts within 1.17 times their covalent radii and 0.7 Å of both atoms' shortest: Cu–Sn 2.8 per nm² at 2.61 Å", "structure": {"cell_A": [[3.797, 7.594, 0.0], [-7.594, 3.797, 0.0], [0.0, 0.0, 57.6]], "symbols": "Sn O O Sn Sn O O Sn Sn O O Sn Sn O O Sn Sn O O Sn Sn O O Sn Sn O O Sn Sn O O Sn Sn O O Sn Sn O O Sn Sn O O Sn Sn O O Sn Sn O O Sn Sn O O Sn Sn O O Sn Sn O O Sn Sn O O Sn Sn O O Sn Sn O O Sn Sn O O Sn Sn O O Sn Sn O O Sn Sn O O Sn Sn O O Sn Sn O O Sn Cu Se Se Cd Ge Se Se Cu Cu Se Se Cd Ge Se Se Cu Cu Se Se Cd Ge Se Se Cu Cu Se Se Cd Ge Se Se Cu Cu Se Se Cd Ge Se Se Cu Cu Se Se Cd Ge Se Se Cu Cu Se Se Cd Ge Se Se Cu Cu Se Se Cd Ge Se Se Cu", "substrate_atoms": 100, "positions_from_the_learned_potential_A": [[-3.8, 5.7, 7.17], [-3.8, 3.8, 8.34], [-1.9, 5.7, 8.34], [-1.9, 3.8, 9.49], [-3.8, 5.7, 12.08], [-3.8, 3.8, 13.23], [-1.9, 5.7, 13.23], [-1.9, 3.8, 14.38], [-3.8, 5.7, 16.85], [-3.8, 3.8, 18.0], [-1.9, 5.7, 18.0], [-1.9, 3.8, 19.15], [-3.8, 5.7, 21.62], [-3.8, 3.8, 22.77], [-1.9, 5.7, 22.77], [-1.9, 3.8, 23.92], [-3.76, 5.67, 26.54], [-3.71, 3.8, 27.76], [-1.88, 5.72, 27.79], [-1.88, 3.84, 28.91], [-3.8, 9.5, 7.17], [-3.8, 7.6, 8.34], [-1.9, 9.5, 8.34], [-1.9, 7.6, 9.49], [-3.8, 9.49, 12.08], [-3.8, 7.59, 13.23], [-1.9, 9.49, 13.23], [-1.9, 7.59, 14.38], [-3.8, 9.49, 16.85], [-3.8, 7.59, 18.0], [-1.9, 9.49, 18.0], [-1.9, 7.59, 19.15], [-3.8, 9.49, 21.62], [-3.8, 7.59, 22.77], [-1.9, 9.49, 22.77], [-1.9, 7.59, 23.92], [-3.83, 9.51, 26.55], [-3.8, 7.59, 27.6], [-1.89, 9.54, 27.62], [-1.96, 7.67, 28.88], [-0.0, 1.9, 7.17], [-0.01, 0.0, 8.34], [-5.7, 5.7, 8.34], [-5.7, 3.8, 9.49], [-0.0, 1.9, 12.08], [0.0, 0.0, 13.23], [-5.7, 5.7, 13.23], [-5.7, 3.8, 14.38], [-0.0, 1.9, 16.85], [0.0, 0.0, 18.0], [-5.7, 5.7, 18.0], [-5.7, 3.8, 19.15], [-0.0, 1.9, 21.62], [0.0, 0.0, 22.77], [-5.7, 5.7, 22.77], [-5.7, 3.8, 23.92], [-0.04, 1.88, 26.63], [3.73, 7.58, 27.76], [-5.7, 5.64, 27.62], [-5.69, 3.79, 28.88], [-0.0, 5.7, 7.17], [-0.01, 3.8, 8.34], [1.89, 5.7, 8.34], [1.89, 3.8, 9.49], [-0.0, 5.7, 12.08], [-0.0, 3.8, 13.23], [1.9, 5.7, 13.23], [1.9, 3.8, 14.38], [-0.0, 5.7, 16.85], [-0.0, 3.8, 18.0], [1.9, 5.7, 18.0], [1.9, 3.8, 19.15], [-0.0, 5.7, 21.62], [-0.0, 3.8, 22.77], [1.9, 5.7, 22.77], [1.9, 3.8, 23.92], [0.01, 5.7, 26.65], [-0.02, 3.78, 27.8], [1.89, 5.67, 27.8], [-5.64, 7.51, 28.88], [-3.8, 1.9, 7.17], [-0.01, 7.6, 8.34], [-1.9, 1.9, 8.34], [1.89, 7.6, 9.49], [-0.0, 9.49, 12.08], [-0.0, 7.59, 13.23], [-1.9, 1.9, 13.23], [1.9, 7.59, 14.38], [-0.0, 9.49, 16.85], [-0.0, 7.59, 18.0], [-1.9, 1.9, 18.0], [1.9, 7.59, 19.15], [-0.0, 9.49, 21.62], [-0.0, 7.59, 22.77], [-1.9, 1.9, 22.77], [1.9, 7.59, 23.92], [-3.74, 1.9, 26.63], [0.03, 7.61, 27.83], [-1.89, 1.89, 27.93], [1.9, 7.55, 28.93], [-0.88, 8.56, 50.43], [-4.48, 5.86, 50.42], [-2.97, 9.37, 50.42], [-5.63, 3.82, 49.02], [-1.83, 1.92, 48.97], [-0.08, 1.05, 47.53], [-3.57, 2.79, 47.54], [2.92, 6.66, 46.39], [1.02, 2.87, 46.39], [-2.69, 9.66, 45.23], [-4.76, 5.55, 45.24], [-1.83, 1.91, 43.81], [-5.63, 3.82, 43.81], [-3.88, 2.95, 42.38], [0.23, 0.89, 42.38], [-0.87, 8.56, 41.22], [-2.77, 4.77, 41.22], [-4.59, 5.87, 40.06], [-2.86, 9.35, 40.07], [-5.63, 3.81, 38.64], [-1.83, 1.92, 38.64], [-0.09, 1.05, 37.21], [-3.57, 2.79, 37.22], [2.92, 6.67, 36.06], [1.06, 2.84, 36.06], [-2.73, 9.68, 34.87], [-4.73, 5.55, 34.86], [-1.84, 1.92, 33.47], [-5.64, 3.82, 33.44], [-3.97, 2.8, 32.04], [0.28, 1.05, 32.04], [-2.48, 4.47, 31.35], [1.02, 2.86, 50.43], [1.22, 7.75, 50.42], [-1.07, 3.68, 50.42], [0.07, 5.72, 49.02], [-3.73, 7.61, 48.97], [-1.98, 6.75, 47.53], [2.13, 4.69, 47.54], [-2.77, 4.77, 46.39], [-0.87, 8.56, 46.39], [-0.79, 3.97, 45.23], [0.94, 7.45, 45.24], [-3.73, 7.61, 43.81], [0.07, 5.71, 43.81], [1.81, 4.85, 42.38], [-1.67, 6.59, 42.38], [1.03, 2.87, 41.22], [2.92, 6.66, 41.22], [1.1, 7.77, 40.06], [-0.96, 3.65, 40.07], [0.07, 5.71, 38.64], [-3.73, 7.61, 38.64], [-1.98, 6.75, 37.21], [2.13, 4.69, 37.22], [-2.78, 4.77, 36.06], [-0.92, 8.6, 36.06], [-0.78, 3.94, 34.95], [0.92, 7.49, 34.95], [-3.71, 7.61, 33.41], [0.08, 5.71, 33.56], [1.78, 4.9, 32.09], [-1.6, 6.52, 32.07], [2.58, 6.98, 31.36]], "relaxed_positions_A": [[-3.8, 5.7, 7.17], [-3.8, 3.8, 8.34], [-1.9, 5.7, 8.34], [-1.9, 3.8, 9.49], [-3.8, 5.7, 12.08], [-3.8, 3.8, 13.23], [-1.9, 5.7, 13.23], [-1.9, 3.8, 14.38], [-3.8, 5.7, 16.85], [-3.8, 3.8, 18.0], [-1.9, 5.7, 18.0], [-1.9, 3.8, 19.15], [-3.8, 5.7, 21.62], [-3.8, 3.8, 22.77], [-1.9, 5.7, 22.77], [-1.9, 3.8, 23.92], [-3.76, 5.67, 26.45], [-3.72, 3.8, 27.67], [-1.88, 5.72, 27.68], [-1.88, 3.84, 28.83], [-3.8, 9.5, 7.17], [-3.8, 7.6, 8.34], [-1.9, 9.5, 8.34], [-1.9, 7.6, 9.49], [-3.8, 9.49, 12.08], [-3.8, 7.59, 13.23], [-1.9, 9.49, 13.23], [-1.9, 7.59, 14.38], [-3.8, 9.49, 16.85], [-3.8, 7.59, 18.0], [-1.9, 9.49, 18.0], [-1.9, 7.59, 19.15], [-3.8, 9.49, 21.62], [-3.8, 7.59, 22.77], [-1.9, 9.49, 22.77], [-1.9, 7.59, 23.92], [-3.82, 9.51, 26.45], [-3.8, 7.59, 27.52], [-1.89, 9.53, 27.54], [-1.96, 7.66, 28.79], [-0.0, 1.9, 7.17], [-0.01, 0.0, 8.34], [-5.7, 5.7, 8.34], [-5.7, 3.8, 9.49], [0.0, 1.9, 12.08], [0.0, 0.0, 13.23], [-5.7, 5.7, 13.23], [-5.7, 3.8, 14.38], [0.0, 1.9, 16.85], [0.0, 0.0, 18.0], [-5.7, 5.7, 18.0], [-5.7, 3.8, 19.15], [0.0, 1.9, 21.62], [0.0, 0.0, 22.77], [-5.7, 5.7, 22.77], [-5.7, 3.8, 23.92], [-0.04, 1.89, 26.53], [3.74, 7.58, 27.66], [-5.69, 5.65, 27.54], [-5.69, 3.79, 28.79], [-0.0, 5.7, 7.17], [-0.01, 3.8, 8.34], [1.89, 5.7, 8.34], [1.89, 3.8, 9.49], [0.0, 5.7, 12.08], [0.0, 3.8, 13.23], [1.9, 5.7, 13.23], [1.9, 3.8, 14.38], [0.0, 5.7, 16.85], [0.0, 3.8, 18.0], [1.9, 5.7, 18.0], [1.9, 3.8, 19.15], [0.0, 5.7, 21.62], [0.0, 3.8, 22.77], [1.9, 5.7, 22.77], [1.9, 3.8, 23.92], [0.01, 5.7, 26.55], [-0.01, 3.79, 27.7], [1.89, 5.67, 27.7], [-5.64, 7.52, 28.79], [-3.8, 1.9, 7.17], [-0.01, 7.6, 8.34], [-1.9, 1.9, 8.34], [1.89, 7.6, 9.49], [0.0, 9.49, 12.08], [0.0, 7.59, 13.23], [-1.9, 1.9, 13.23], [1.9, 7.59, 14.38], [0.0, 9.49, 16.85], [0.0, 7.59, 18.0], [-1.9, 1.9, 18.0], [1.9, 7.59, 19.15], [0.0, 9.49, 21.62], [0.0, 7.59, 22.77], [-1.9, 1.9, 22.77], [1.9, 7.59, 23.92], [-3.74, 1.9, 26.54], [0.03, 7.61, 27.73], [-1.89, 1.9, 27.82], [1.91, 7.55, 28.84], [-0.89, 8.56, 50.41], [-4.49, 5.86, 50.4], [-2.98, 9.37, 50.4], [-5.64, 3.82, 49.0], [-1.84, 1.92, 48.95], [-0.09, 1.05, 47.51], [-3.58, 2.79, 47.51], [2.91, 6.66, 46.37], [1.01, 2.87, 46.37], [-2.7, 9.66, 45.21], [-4.77, 5.55, 45.21], [-1.84, 1.91, 43.79], [-5.64, 3.82, 43.79], [-3.89, 2.95, 42.36], [0.22, 0.89, 42.36], [-0.88, 8.56, 41.2], [-2.78, 4.77, 41.2], [-4.6, 5.87, 40.04], [-2.87, 9.35, 40.05], [-5.64, 3.81, 38.62], [-1.84, 1.92, 38.62], [-0.1, 1.05, 37.19], [-3.58, 2.79, 37.19], [2.9, 6.67, 36.03], [1.06, 2.84, 36.04], [-2.74, 9.68, 34.84], [-4.74, 5.55, 34.84], [-1.85, 1.92, 33.44], [-5.64, 3.82, 33.4], [-3.96, 2.82, 31.97], [0.26, 1.03, 31.98], [-2.47, 4.47, 31.3], [1.01, 2.86, 50.41], [1.21, 7.75, 50.4], [-1.08, 3.68, 50.4], [0.06, 5.72, 49.0], [-3.74, 7.62, 48.95], [-1.99, 6.75, 47.51], [2.12, 4.69, 47.51], [-2.78, 4.77, 46.37], [-0.88, 8.56, 46.37], [-0.81, 3.97, 45.21], [0.93, 7.45, 45.21], [-3.74, 7.61, 43.79], [0.06, 5.71, 43.79], [1.8, 4.85, 42.36], [-1.68, 6.59, 42.36], [1.02, 2.87, 41.2], [2.91, 6.66, 41.2], [1.09, 7.77, 40.04], [-0.97, 3.65, 40.05], [0.06, 5.71, 38.62], [-3.74, 7.61, 38.62], [-1.99, 6.75, 37.19], [2.12, 4.69, 37.19], [-2.78, 4.76, 36.03], [-0.93, 8.59, 36.04], [-0.78, 3.95, 34.92], [0.91, 7.49, 34.92], [-3.72, 7.61, 33.37], [0.07, 5.71, 33.51], [1.76, 4.89, 32.03], [-1.61, 6.53, 32.01], [2.58, 6.97, 31.3]], "largest_force_eV_per_A": 0.021}, "notes_on_the_results": {"known_limit": "Our DFT code often warns that a k-mesh, which is shifted off Γ, lacks the crystal's symmetry. For 107 bulk crystals with that warning, the HSE06 gaps were within 0.1 eV of VASP's. Its effect on the slabs is untested. ", "warnings": ["r²SCAN all but closes SnO's gap, so its edges are less sure.", "Cu₂CdGeSe₄'s bare levels, and so the dipole, are those of its partly filled plane, and may be far from a real surface's. So may the line-up, where the crystals hardly bond.", "In r²SCAN's narrower gaps the two crystals' bands overlap, so charge that passes between them may make the offsets too small."]}, "run_times": ["structure search with the learned potential PET-MAD and D3 (164 atoms): 313 s on 16 vCPUs (AMD EPYC).", "r²SCAN+rVV10 potentials and edges of a bulk crystal in our DFT code, 2 runs (4 to 8 atoms): 7 to 15 s each on 16 vCPUs (AMD EPYC, Intel Xeon).", "HSE06 band edges of a bulk crystal in our DFT code, 2 runs (4 to 8 atoms): 8 to 19 s each on 16 vCPUs (AMD EPYC).", "r²SCAN+rVV10 relaxation of a slab in our DFT code, 3 runs (64 to 164 atoms): 64 to 453 s each on 16 vCPUs (AMD EPYC, Intel Xeon).", "r²SCAN+rVV10 single point of a slab in our DFT code (164 atoms): 483 s on 60 vCPUs (Intel Xeon).", "r²SCAN+rVV10 single point of a slab in our DFT code, 2 runs (64 to 100 atoms): 110 to 125 s each on 16 vCPUs (AMD EPYC, Intel Xeon)."]}